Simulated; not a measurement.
{"subject": "Diffusion of O along the Σ3 (112)[1-10] symmetric tilt boundary of Mo (bcc)", "series": ["Solutes and the host's own atoms diffusing along the Σ3 (112)[1-10] symmetric tilt boundary of Mo (bcc), in which the moving element changes", "Diffusion of O along grain boundaries of Mo (bcc), in which the boundary changes", "Diffusion of O along the Σ3 (112)[1-10] symmetric tilt boundary of metals, in which the host changes"], "method": "Plane-wave PAW r²SCAN, at a cutoff of 540 eV, with no spin–orbit coupling, zero-point energy, tunnelling or entropy. The periodic cell has 120 sites and one defect, 8.9 Å from its images. Its size is fixed, as are the atoms at its second boundary, 12.9 Å away. The perfect crystal's cell has 128 sites, and meshes that are about as dense. A learned potential proposed the defect's forms and the hops between them, some of several atoms at once, within about 4.5 Å of the boundary. An optimiser of ours then relaxed on r²SCAN's forces the forms that might be lowest, and the forms and saddles of the lowest routes, aiming at 0.03 eV/Å, on 6 k-points and with a Gaussian smearing of 0.25 eV. Those runs had no spin. Hops in which atoms pass from site to site in a ring round the cell were left out. Each relaxed hop was traced from end to end, in steps that move no atom by more than about 1 Å, so a short one may have no points but its ends and its top. No frequencies were calculated. Each energy is a single point on 30 k-points, with a search for lower electronic states, extrapolated from a smearing of 0.15 eV. There the program solves a few k-points and interpolates to the rest, and the search's trials take a coarser mesh. The other methods are such single points on r²SCAN's deciding structures, on 30 k-points, scaled to their own volume of Mo: PBEsol (510 eV, lengths × 0.9932) and RPBE (510 eV, lengths × 1.008). Lengths, charges and moments are r²SCAN's. A route is a chain of hops that carries O on without end, at least partly along the named direction, and its migration barrier is its highest point over that defect's lowest form. Each activation energy counts from the lowest state in its own cell, so where the boundary binds the mover it can have a higher one than the crystal and still carry more. An activation energy adds the cost of forming that defect from the lowest state of O in the same cell, with the host's atoms taken from or given to the perfect crystal. O was made to travel only as an interstitial.", "known_errors": "In random cases without a gap, a second search, twice as hard and on another potential, changed the easiest direction's value by 0.03 eV on average (2% of the mean value), and by over 0.1 eV in 4 of 32, and the other direction's by 0.02 eV on average (1% of the mean value), and by over 0.1 eV in 3 of 32. In tests, mostly of metals' grain boundaries, a new search in a cell of about twice the area changed the easiest direction's value by 0.15 eV on average (8% of the mean value), and by over 0.1 eV in 7 of 12, and the other direction's by 0.13 eV on average (6% of the mean value), and by over 0.1 eV in 3 of 11. One ordered boundary or interface at 0 K isn't a real one, which is more disordered and has many routes.", "lab_check": "This sort missed its lab check, of activation energies in metals. Differences between guests in one metal were off by 0.41 eV, or 148% of their measured size. Differences between metals' self-diffusion were off by 0.50 eV, or 54% of their measured size. Most guests' measurements are of the triple product, which includes segregation, and were compared with the route's top over the guest in the perfect crystal. The median of three of our higher-energy boundaries stood for a polycrystal. Each was taken in its easiest direction, though a real polycrystal needs the harder ones too.", "clean_boundary": {"method": "r²SCAN", "crystal": "bcc", "sigma": 3, "disorientation_deg": 60.0, "energy_J_m2": 0.627, "excess_volume_A": 0.07, "work_of_separation_J_m2": 5.64, "roomiest_hole_radius_A": 1.95, "roomiest_hole_radius_in_the_bulk_A": 1.76, "repeat_in_coincidence_cells": 1, "found_by": "A search of 3,682 trials on interatomic potentials, ranked by the learned PET-MAD, varied the grains' slide, the boundary's number of atoms and its repeat, at the crystal's composition. r²SCAN relaxed the lowest candidates, and this is the lowest of those that ended soundly, or the simplest that ties with it."}, "doubts": ["Some of these results are doubtful; see the notes after them."], "in_the_perfect_crystal": [{"defect": "O on a site", "searched": {"PET-MAD": {"starts": 5, "forms": 1}, "r²SCAN": {"forms": 1}}, "forms": [{"form": "A", "O": {"neighbours_A": {"Mo": [2.03, 2.18, 2.19, 2.19, 2.19]}, "next_atom_beyond_those_A": 3.43, "Voronoi_volume_A3": 13.4, "from_the_nearest_Mo_site_A": 1.3, "Bader_charge_e": -1.2}, "over_the_lowest_form_eV": {"r²SCAN": 0.0}}], "lowest_form_over_the_lowest_state_of_O_here_eV": {"r²SCAN": 0.33, "PBEsol": 0.28, "RPBE": 0.25}}, {"defect": "O as an interstitial", "searched": {"PET-MAD": {"starts": 22, "forms": 2, "paths": 24}, "r²SCAN": {"forms": 1, "paths": 1, "further_tops_looked_at": 3}}, "forms": [{"form": "A", "O": {"neighbours_A": {"Mo": [1.93, 1.93, 2.19, 2.22, 2.27, 2.31]}, "next_atom_beyond_those_A": 3.49, "Voronoi_volume_A3": 9.8, "Bader_charge_e": -1.29}, "over_the_lowest_form_eV": {"r²SCAN": 0.02}}], "lowest_form_over_the_lowest_state_of_O_here_eV": {"r²SCAN": 0.0, "PBEsol": 0.0, "RPBE": 0.0}, "main_hops": [{"hop": 1, "between_forms": ["A", "A"], "atoms_that_move_A": [["O", 1.63]], "O_at_the_top": {"neighbours_A": {"Mo": [1.95, 1.96, 1.97, 1.97]}, "next_atom_beyond_those_A": 2.86, "Voronoi_volume_A3": 10.2, "Bader_charge_e": -1.24}, "top_over_its_two_ends_eV": {"r²SCAN": [-0.02, -0.02]}, "top_over_the_lowest_form_eV": {"r²SCAN": 0.0}}], "lowest_route_in_any_direction": {"hops_in_a_repeat": 2, "repeat_A": 3.15, "highest_hop": 1, "migration_barrier_eV": {"r²SCAN": 0.02, "PBEsol": 0.07, "RPBE": 0.1}}}], "at_the_boundary": [{"defect": "O on a site", "searched": {"PET-MAD": {"starts": 20, "forms": 6}, "r²SCAN": {"forms": 3}}, "forms": [{"form": "A", "O": {"height_A": 0.16, "neighbours_A": {"Mo": [2.03, 2.1, 2.17, 2.17, 2.18]}, "next_atom_beyond_those_A": 3.41, "Voronoi_volume_A3": 13.3, "from_the_nearest_Mo_site_A": 1.64, "Bader_charge_e": -1.22}, "over_the_lowest_form_eV": {"r²SCAN": 0.0}}, {"form": "B", "O": {"height_A": 1.84, "neighbours_A": {"Mo": [2.04, 2.13, 2.18, 2.2, 2.2]}, "next_atom_beyond_those_A": 3.33, "Voronoi_volume_A3": 13.2, "from_the_nearest_Mo_site_A": 1.27, "Bader_charge_e": -1.21}, "over_the_lowest_form_eV": {"r²SCAN": 0.08}}, {"form": "C", "O": {"height_A": 0.78, "neighbours_A": {"Mo": [2.06, 2.12, 2.16, 2.22, 2.31]}, "next_atom_beyond_those_A": 3.28, "Voronoi_volume_A3": 13.5, "from_the_nearest_Mo_site_A": 1.28, "Bader_charge_e": -1.2}, "over_the_lowest_form_eV": {"r²SCAN": 0.11}}], "lowest_form_over_the_lowest_state_of_O_here_eV": {"r²SCAN": 1.42, "PBEsol": 1.4, "RPBE": 1.2}}, {"defect": "O as an interstitial", "searched": {"PET-MAD": {"starts": 62, "forms": 11, "paths": 266}, "r²SCAN": {"forms": 4, "paths": 5, "further_tops_looked_at": 6}}, "forms": [{"form": "A", "O": {"height_A": 0.0, "neighbours_A": {"Mo": [2.03, 2.03, 2.12, 2.12, 2.23, 2.26]}, "next_atom_beyond_those_A": 3.33, "Voronoi_volume_A3": 9.7, "Bader_charge_e": -1.29}, "over_the_lowest_form_eV": {"r²SCAN": 0.0}}, {"form": "B", "O": {"height_A": 1.2, "neighbours_A": {"Mo": [1.97, 2.01, 2.07, 2.21, 2.22, 2.34]}, "next_atom_beyond_those_A": 3.43, "Voronoi_volume_A3": 9.7, "Bader_charge_e": -1.28}, "over_the_lowest_form_eV": {"r²SCAN": 0.8}}, {"form": "C", "O": {"height_A": 1.78, "neighbours_A": {"Mo": [1.96, 1.97, 2.06, 2.2, 2.31, 2.51]}, "next_atom_beyond_those_A": 3.37, "Voronoi_volume_A3": 10.1, "Bader_charge_e": -1.27}, "over_the_lowest_form_eV": {"r²SCAN": 1.03}}], "lowest_form_over_the_lowest_state_of_O_here_eV": {"r²SCAN": 0.0, "PBEsol": 0.0, "RPBE": 0.0}, "main_hops": [{"hop": 1, "between_forms": ["A", "B"], "atoms_that_move_A": [["O", 2.87]], "O_at_the_top": {"height_A": 0.93, "neighbours_A": {"Mo": [1.96, 1.97, 1.99, 1.99]}, "next_atom_beyond_those_A": 2.88, "Voronoi_volume_A3": 10.5, "Bader_charge_e": -1.24}, "top_over_its_two_ends_eV": {"r²SCAN": [1.03, 0.22]}, "top_over_the_lowest_form_eV": {"r²SCAN": 1.03}}, {"hop": 2, "between_forms": ["C", "B"], "atoms_that_move_A": [["O", 2.16]], "O_at_the_top": {"height_A": 1.23, "neighbours_A": {"Mo": [1.95, 1.96, 1.97, 1.98]}, "next_atom_beyond_those_A": 2.9, "Voronoi_volume_A3": 10.6, "Bader_charge_e": -1.23}, "top_over_its_two_ends_eV": {"r²SCAN": [0.07, 0.29]}, "top_over_the_lowest_form_eV": {"r²SCAN": 1.1}}, {"hop": 3, "between_forms": ["B", "C"], "atoms_that_move_A": [["O", 1.79]], "O_at_the_top": {"height_A": 1.54, "neighbours_A": {"Mo": [1.96, 1.98, 1.98, 2.0]}, "next_atom_beyond_those_A": 2.82, "Voronoi_volume_A3": 10.4, "Bader_charge_e": -1.24}, "top_over_its_two_ends_eV": {"r²SCAN": [0.54, 0.32]}, "top_over_the_lowest_form_eV": {"r²SCAN": 1.34}}], "lowest_route_along_[1-10]": {"hops_in_a_repeat": 3, "repeat_A": {"[1-10]": 4.46, "[11-1]": 0.0}, "highest_hop": 1, "migration_barrier_eV": {"r²SCAN": 1.03, "PBEsol": 0.98, "RPBE": 0.85}}, "lowest_route_along_[11-1]": {"hops_in_a_repeat": 2, "repeat_A": {"[1-10]": 0.0, "[11-1]": 2.73}, "highest_hop": 3, "migration_barrier_eV": {"r²SCAN": 1.34, "PBEsol": 1.27, "RPBE": 1.13}}}], "result": {"in the perfect crystal": {"carried_in_r²SCAN_by": "O as an interstitial", "activation_energy_eV": {"r²SCAN": 0.02, "PBEsol": 0.07, "RPBE": 0.1}}, "along [1-10]": {"carried_in_r²SCAN_by": "O as an interstitial", "activation_energy_eV": {"r²SCAN": 1.03, "PBEsol": 0.98, "RPBE": 0.85}}, "along [11-1]": {"carried_in_r²SCAN_by": "O as an interstitial", "activation_energy_eV": {"r²SCAN": 1.34, "PBEsol": 1.27, "RPBE": 1.13}}, "segregation_energy_eV_negative_if_bound": {"r²SCAN": -1.6, "PBEsol": -1.52, "RPBE": -1.38}, "easiest_top_over_the_lowest_state_in_the_perfect_crystal_eV": {"r²SCAN": -0.58, "PBEsol": -0.54, "RPBE": -0.53}, "easiest_direction_less_the_perfect_crystal_eV": {"r²SCAN": 1.0, "PBEsol": 0.91, "RPBE": 0.74}, "agreement": "The methods agree on the sign. In r²SCAN, PBEsol and RPBE the activation energy is higher along the boundary. They span 0.26 eV, or 26% of the largest.", "with_the_segregation_energy_counted": {"about": "That difference plus the segregation energy is the change in the activation energy of the flux of O, while it's dilute and in equilibrium with the perfect crystal. A strongly bound one soon fills its sites, and then gains less.", "easiest_direction_less_the_perfect_crystal_eV": {"r²SCAN": -0.6, "PBEsol": -0.61, "RPBE": -0.63}, "agreement": "The methods agree on the sign. In r²SCAN, PBEsol and RPBE that flux has a lower activation energy along the boundary. They span 0.03 eV, or 5% of the largest."}, "log10_rates": {"about": "The common logarithm of (kT/h) exp(−E/kT), per second, with that activation energy as E. The prefactor is assumed, and entropies and correlation are left out, so it may be off by a few powers of ten.", "at_100_C": {"easiest direction": {"r²SCAN": -1.0, "PBEsol": -0.3, "RPBE": 1.4, "spread": 2.4}, "perfect crystal": {"r²SCAN": 12.6, "PBEsol": 11.9, "RPBE": 11.5, "spread": 1.1}}, "at_400_C": {"easiest direction": {"r²SCAN": 5.4, "PBEsol": 5.8, "RPBE": 6.8, "spread": 1.4}, "perfect crystal": {"r²SCAN": 13.0, "PBEsol": 12.6, "RPBE": 12.4, "spread": 0.6}}}}, "structures": {"of": "O as an interstitial, at the boundary, relaxed in r²SCAN", "cell_A": [[8.9117, 0.0, 0.0], [4.4559, 8.186, 0.0], [0.0, 0.0, 25.8702]], "boundary_at_z_A": 12.94, "symbols": "Mo Mo Mo Mo Mo Mo Mo Mo Mo Mo Mo Mo Mo Mo Mo Mo Mo Mo Mo Mo Mo Mo Mo Mo Mo Mo Mo Mo Mo Mo Mo Mo Mo Mo Mo Mo Mo Mo Mo Mo Mo Mo Mo Mo Mo Mo Mo Mo Mo Mo Mo Mo Mo Mo Mo Mo Mo Mo Mo Mo Mo Mo Mo Mo Mo Mo Mo Mo Mo Mo Mo Mo Mo Mo Mo Mo Mo Mo Mo Mo Mo Mo Mo Mo Mo Mo Mo Mo Mo Mo Mo Mo Mo Mo Mo Mo Mo Mo Mo Mo Mo Mo Mo Mo Mo Mo Mo Mo Mo Mo Mo Mo Mo Mo Mo Mo Mo Mo Mo Mo O", "lowest_form_A": [[2.23, 0.47, 0.0], [0.0, 2.27, 1.36], [0.0, 2.27, 24.51], [6.68, 0.47, 0.0], [4.46, 2.27, 1.36], [4.46, 2.27, 24.51], [6.68, 3.2, 0.0], [4.46, 5.0, 1.36], [4.46, 5.0, 24.51], [6.68, 5.92, 0.0], [4.46, 7.73, 1.36], [4.46, 7.73, 24.51], [11.14, 3.2, 0.0], [8.91, 5.0, 1.36], [8.91, 5.0, 24.51], [11.14, 5.92, 0.0], [8.91, 7.73, 1.36], [8.91, 7.73, 24.51], [2.23, 1.37, 2.61], [-0.0, 0.45, 3.89], [2.23, 2.27, 5.17], [-0.0, 1.36, 6.46], [2.22, 0.46, 7.74], [-0.0, 2.27, 9.03], [2.22, 1.36, 10.3], [-0.01, 0.42, 11.59], [2.22, 2.24, 12.94], [-0.01, 0.42, 14.28], [2.22, 1.36, 15.57], [-0.0, 2.27, 16.85], [2.22, 0.45, 18.13], [-0.0, 1.36, 19.42], [2.23, 2.27, 20.71], [-0.0, 0.44, 21.98], [2.23, 1.37, 23.27], [6.68, 1.37, 2.61], [4.45, 0.44, 3.89], [6.68, 2.27, 5.17], [4.45, 1.36, 6.45], [6.68, 0.45, 7.74], [4.45, 2.3, 8.98], [6.68, 1.36, 10.3], [4.45, 0.59, 11.46], [6.68, 2.24, 12.94], [4.45, 0.58, 14.42], [6.68, 1.36, 15.57], [4.45, 2.29, 16.89], [6.68, 0.45, 18.13], [4.45, 1.36, 19.42], [6.68, 2.27, 20.71], [4.45, 0.44, 21.98], [6.68, 1.37, 23.27], [6.68, 4.1, 2.61], [4.45, 3.17, 3.89], [6.68, 5.0, 5.17], [4.45, 4.1, 6.45], [6.68, 3.18, 7.74], [4.45, 5.01, 9.02], [6.67, 4.07, 10.31], [4.45, 3.2, 11.56], [6.64, 4.93, 12.94], [4.45, 3.19, 14.32], [6.67, 4.07, 15.56], [4.45, 5.01, 16.85], [6.68, 3.18, 18.13], [4.45, 4.09, 19.42], [6.68, 5.0, 20.7], [4.45, 3.17, 21.98], [6.68, 4.1, 23.26], [6.68, 6.83, 2.61], [4.45, 5.9, 3.89], [6.68, 7.72, 5.17], [4.45, 6.82, 6.46], [6.68, 5.91, 7.74], [4.45, 7.73, 9.03], [6.67, 6.81, 10.3], [4.45, 5.92, 11.58], [6.68, 7.67, 12.94], [4.45, 5.91, 14.3], [6.67, 6.8, 15.57], [4.45, 7.73, 16.85], [6.68, 5.9, 18.13], [4.45, 6.82, 19.41], [6.68, 7.72, 20.7], [4.45, 5.9, 21.98], [6.68, 6.83, 23.26], [11.14, 4.1, 2.61], [8.91, 3.18, 3.89], [11.14, 5.0, 5.17], [8.91, 4.09, 6.45], [11.13, 3.18, 7.74], [8.91, 4.99, 9.02], [11.14, 4.07, 10.31], [8.9, 3.16, 11.57], [11.16, 4.93, 12.94], [8.9, 3.16, 14.3], [11.14, 4.07, 15.56], [8.91, 4.99, 16.86], [11.13, 3.18, 18.13], [8.91, 4.09, 19.42], [11.14, 5.0, 20.7], [8.91, 3.17, 21.98], [11.14, 4.1, 23.26], [11.14, 6.83, 2.61], [8.91, 5.91, 3.89], [11.14, 7.72, 5.17], [8.91, 6.82, 6.45], [11.14, 5.91, 7.74], [8.91, 7.72, 9.03], [11.14, 6.81, 10.3], [8.9, 5.81, 11.52], [11.14, 7.68, 12.94], [8.9, 5.8, 14.35], [11.14, 6.8, 15.57], [8.91, 7.72, 16.84], [11.14, 5.9, 18.13], [8.91, 6.81, 19.42], [11.14, 7.72, 20.7], [8.91, 5.9, 21.98], [11.14, 6.83, 23.26], [8.89, 7.38, 12.94]], "top_of_the_easiest_route_A": [[2.23, 0.47, 0.0], [0.0, 2.27, 1.36], [0.0, 2.27, 24.51], [6.68, 0.47, 0.0], [4.46, 2.27, 1.36], [4.46, 2.27, 24.51], [6.68, 3.2, 0.0], [4.46, 5.0, 1.36], [4.46, 5.0, 24.51], [6.68, 5.92, 0.0], [4.46, 7.73, 1.36], [4.46, 7.73, 24.51], [11.14, 3.2, 0.0], [8.91, 5.0, 1.36], [8.91, 5.0, 24.51], [11.14, 5.92, 0.0], [8.91, 7.73, 1.36], [8.91, 7.73, 24.51], [2.23, 1.37, 2.6], [0.0, 0.45, 3.89], [2.23, 2.27, 5.16], [-0.0, 1.37, 6.45], [2.23, 0.48, 7.72], [0.01, 2.28, 9.02], [2.23, 1.37, 10.32], [-0.01, 0.46, 11.56], [2.2, 2.3, 12.96], [-0.03, 0.46, 14.32], [2.2, 1.36, 15.61], [-0.02, 2.27, 16.86], [2.21, 0.45, 18.14], [-0.01, 1.36, 19.42], [2.22, 2.26, 20.71], [-0.01, 0.44, 21.98], [2.22, 1.37, 23.27], [6.68, 1.37, 2.6], [4.46, 0.44, 3.89], [6.68, 2.27, 5.16], [4.46, 1.36, 6.45], [6.68, 0.46, 7.74], [4.46, 2.28, 9.01], [6.68, 1.35, 10.32], [4.48, 0.51, 11.56], [6.68, 2.19, 12.97], [4.42, 0.46, 14.31], [6.66, 1.34, 15.58], [4.44, 2.27, 16.86], [6.67, 0.45, 18.14], [4.44, 1.36, 19.42], [6.68, 2.26, 20.71], [4.45, 0.44, 21.98], [6.68, 1.37, 23.27], [6.68, 4.1, 2.6], [4.46, 3.17, 3.89], [6.69, 4.99, 5.16], [4.46, 4.09, 6.45], [6.68, 3.18, 7.74], [4.47, 5.01, 9.02], [6.67, 4.05, 10.29], [4.46, 3.19, 11.58], [6.6, 4.79, 13.09], [4.42, 3.15, 14.32], [6.67, 4.06, 15.58], [4.44, 5.0, 16.86], [6.67, 3.17, 18.14], [4.44, 4.09, 19.42], [6.68, 5.0, 20.71], [4.45, 3.17, 21.98], [6.68, 4.1, 23.27], [6.68, 6.83, 2.6], [4.46, 5.9, 3.89], [6.68, 7.73, 5.16], [4.46, 6.82, 6.45], [6.68, 5.91, 7.72], [4.45, 7.75, 9.0], [6.66, 6.9, 10.18], [4.4, 5.92, 11.56], [6.6, 7.88, 13.06], [4.44, 5.89, 14.32], [6.66, 6.81, 15.58], [4.44, 7.73, 16.86], [6.67, 5.9, 18.13], [4.44, 6.81, 19.42], [6.68, 7.72, 20.71], [4.45, 5.9, 21.98], [6.68, 6.83, 23.27], [11.14, 4.1, 2.6], [8.91, 3.17, 3.89], [11.14, 5.0, 5.16], [8.91, 4.09, 6.45], [11.15, 3.18, 7.74], [8.92, 5.0, 9.02], [11.17, 4.06, 10.3], [8.9, 3.18, 11.58], [11.16, 5.01, 12.94], [8.91, 3.17, 14.32], [11.12, 4.07, 15.58], [8.9, 5.0, 16.85], [11.12, 3.18, 18.14], [8.9, 4.09, 19.42], [11.13, 5.0, 20.71], [8.91, 3.17, 21.98], [11.14, 4.1, 23.27], [11.14, 6.83, 2.6], [8.91, 5.9, 3.89], [11.14, 7.73, 5.16], [8.91, 6.82, 6.45], [11.14, 5.91, 7.74], [8.92, 7.74, 9.02], [11.16, 6.81, 10.3], [9.05, 5.81, 11.53], [11.11, 7.68, 12.95], [8.91, 5.89, 14.35], [11.12, 6.8, 15.56], [8.89, 7.73, 16.86], [11.13, 5.91, 18.14], [8.9, 6.81, 19.42], [11.13, 7.72, 20.71], [8.91, 5.9, 21.98], [11.14, 6.83, 23.27], [7.22, 6.35, 12.01]]}, "notes_on_the_results": {"doubts": ["For O as an interstitial, in the perfect crystal: its path is nearly flat, and in r²SCAN, PBEsol and RPBE the point that the search took for its top lies under its lowest form, so the energies count from that point, and the barrier is the size of their difference."]}, "run_times": ["search for forms and paths on the learned potential PET-MAD, 13 runs (120 to 129 atoms): 1 to 720 s each on 8 vCPUs (AMD EPYC, AMD EPYC 9755, Intel Xeon).", "search for forms and paths on the learned potential PET-MAD, 2 runs (120 to 121 atoms): 16 to 1,235 s each on 16 vCPUs (AMD EPYC, Intel Xeon 6975P-C).", "r²SCAN relaxations of forms, paths and saddles in the DFT code, 11 runs (120 to 129 atoms): 57 to 3,325 s each on 8 vCPUs (AMD EPYC, AMD EPYC 9755, Intel Xeon).", "force constants on the learned potential PET-MAD, from which DFT's optimiser starts, 2 runs (120 atoms): 33 to 36 s each on 8 vCPUs (AMD EPYC 9755).", "r²SCAN relaxations of forms, paths and saddles in the DFT code, 2 runs (120 atoms): 13 to 18 s each on one H100.", "r²SCAN single point, with a search for lower electronic states, in the DFT code, 11 runs (120 to 129 atoms): 33 to 69 s each on one H100.", "r²SCAN single point, with a search for lower electronic states, in the DFT code, 2 runs (120 to 128 atoms): 411 to 854 s each on 16 vCPUs (AMD EPYC, Intel Xeon).", "PBEsol stresses of the perfect crystal, for its lattice, in the DFT code (1 atoms): 5 s on 16 vCPUs (AMD EPYC).", "PBEsol single point, with a search for lower electronic states, in the DFT code, 7 runs (120 to 129 atoms): 25 to 43 s each on one H100.", "PBEsol single point, with a search for lower electronic states, in the DFT code, 3 runs (120 to 128 atoms): 219 to 467 s each on 16 vCPUs (AMD EPYC, Intel Xeon).", "RPBE stresses of the perfect crystal, for its lattice, in the DFT code (1 atoms): 4 s on 16 vCPUs (AMD EPYC).", "RPBE single point, with a search for lower electronic states, in the DFT code, 6 runs (120 to 129 atoms): 20 to 31 s each on one H100.", "RPBE single point, with a search for lower electronic states, in the DFT code, 4 runs (120 to 129 atoms): 174 to 499 s each on 16 vCPUs (AMD EPYC, Intel Xeon).", "r²SCAN relaxations of forms, paths and saddles in the DFT code, in which at least one calculation stopped for want of memory, 6 runs: 606 to 1,777 s each on 8 vCPUs (AMD EPYC, Intel Xeon).", "r²SCAN relaxations of forms, paths and saddles in the DFT code, 6 runs (121 atoms): 603 to 1,483 s each on 16 vCPUs (AMD EPYC, Intel Xeon).", "r²SCAN single point, with a search for lower electronic states, in the DFT code (120 atoms): 43 s on one H200.", "PBEsol single point, with a search for lower electronic states, in the DFT code (120 atoms): 28 s on one H200.", "RPBE single point, with a search for lower electronic states, in the DFT code (120 atoms): 25 s on one H200."]}